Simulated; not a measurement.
{"formula": "Ca2RuRh3Si4", "space_group": "P-4m2", "property": "plasma frequency and Fermi velocity", "method": {"name": "r²SCAN", "program": "The DFT code and BoltzTraP2 26.3.1", "known_error": "In our tests on 28 metals, its plasma frequencies missed the measured ones by 13% in the median and were mostly too high, most of all in the magnets Fe and FeSn, at 1.7 and 2.6 times the measured."}, "notes": ["BoltzTraP2 interpolated the bands from 135 irreducible k-points. The sums over the Fermi surface are at 300 K, without spin–orbit coupling. The plasma frequency is Drude's, unscreened. All electrons are taken to have one mean free path λ, which isn't calculated. Correlations that make electrons heavier are left out."], "values": {"plasma_frequency_eV": 4.03, "rms_fermi_velocity_1e5_m_per_s": 5.63, "resistivity_times_mean_free_path_1e-16_ohm_m2": 17.9, "lowest_plasma_frequency_eV": 3.77, "highest_plasma_frequency_eV": 4.5, "resistivity_times_mean_free_path_along_best_axis_1e-16_ohm_m2": 16.0, "resistivity_times_mean_free_path_along_worst_axis_1e-16_ohm_m2": 19.1}, "structure": {"cell": {"a": 4.103, "c": 9.913}, "sites": [["Ca", "2g", 0, 0.5, 0.2475], ["Ru", "1a", 0, 0, 0], ["Rh", "1b", 0.5, 0.5, 0], ["Rh", "1c", 0.5, 0.5, 0.5], ["Rh", "1d", 0, 0, 0.5], ["Si", "2g", 0, 0.5, 0.6226], ["Si", "2g", 0, 0.5, 0.8823]], "relaxed_in": "r²SCAN", "starting_structure": "a guess, made by putting other elements into another crystal's structure, and relaxing or resizing it with learned potentials"}, "ground_state": {"method": "r²SCAN", "program": "dft", "energy_above_hull_meV_per_atom": 2, "magnetic_order": "none"}, "notes_on_the_results": {"notes": ["The plasma frequency is 3.77 eV in the ab plane and 4.50 along c, with a root mean square of 4.03. On their own k-mesh, these sums have 0.33 states per eV and atom at the Fermi level.", "The resistivity times λ is 19.1 × 10⁻¹⁶ Ω m² in the ab plane and 16.0 along c, with a harmonic mean of 17.9."]}, "run_times": {"this_property": ["r²SCAN single point with band energies (10 atoms, 256 k-points, bands at 56 k-points): 20 s on 4 vCPUs (AMD EPYC).", "r²SCAN single point with band energies, 2 runs (10 atoms, 256 k-points): 12 s (bands at 135 k-points) and 20 s (bands at 320 k-points) on 16 vCPUs.", "BoltzTraP2, band interpolation and Boltzmann transport, 2 runs (10 atoms, 8 bands): 5 s (56 irreducible k-points) and 5 s (135 irreducible k-points) on 4 vCPUs (AMD EPYC).", "Together these used 11 vCPU-minutes."]}}